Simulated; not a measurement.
{"formula": "Ac3InGa5O14", "space_group": "P321", "property": "Bader charges", "method": {"name": "r²SCAN, with Bader's analysis of the density", "program": "our DFT code", "known_error": "In our tests on over 100 crystals, our DFT code's and VASP's mean charges of an element differed by 0.01 e in the median, and by about 0.3 e at most, in perchlorates, where our DFT code's match a calculation with all the electrons."}, "notes": ["Sites are numbered by element in the order of the structure's list, and are given only where an element's atoms differ by 0.05 e or more.", "A Bader charge is not an oxidation state: in a salt it's usually smaller, and in an alloy it also counts how the atoms share the space.", "Our own script averages the atoms' charges, and gives any maximum of the density on a bond between two like atoms of a non-metal or metalloid to those atoms.", "Electrons between the atoms, as in an electride, count as an atom's unless the density has a maximum there.", "The values leave out spin–orbit coupling.", "The remaining notes are on the crystal's structure and ground state.", "Without a U, r²SCAN can turn an insulating oxide or halide with moments into a metal.", "r²SCAN can give a metal moments that are too large, or that the real one lacks, and can choose the wrong order."], "caution": "The crystal's structure or ground state is in some doubt; see the notes after the results.", "structure": {"cell": {"a": 8.434, "c": 5.259}, "sites": [["In", "1a", 0, 0, 0], ["Ga", "2d", "1/3", "2/3", 0.4727], ["Ga", "3f", 0.755, 0, 0.5], ["Ac", "3e", 0.4274, 0, 0], ["O", "2d", "1/3", "2/3", 0.8168], ["O", "6g", 0.0863, 0.2297, 0.7499], ["O", "6g", 0.1522, 0.694, 0.3137]], "relaxed_in": "r²SCAN", "starting_structure": "a guess, made by putting other elements into another crystal's structure, and relaxing or resizing it with learned potentials"}, "values": {"mean_charges_e": {"In": 1.98, "Ga": 1.92, "Ac": 2.36, "O": -1.33}, "charges_of_unlike_sites_e": {"Ga1": 1.87, "Ga2": 1.95, "O1": -1.38, "O2": -1.27, "O3": -1.37}, "mean_basin_volumes_Å3": {"In": 11.3, "Ga": 8.6, "Ac": 21.9, "O": 14.6}}, "ground_state": {"method": "r²SCAN", "program": "our DFT code", "energy_above_hull_meV_per_atom": 44, "magnetic_order": "ferromagnetic"}, "notes_on_the_results": {"notes": ["The remaining notes are on the crystal's structure and ground state.", "The ground state's Fermi level lies less than 0.1 eV below a gap of about 3.7 eV, with 1 hole between them for every 23 atoms. A functional without exact exchange, or a high symmetry, can spread out a carrier that the real crystal traps."]}, "run_times": {"this_property": ["Our DFT code, r²SCAN single point with Bader charges (23 atoms, 288 k-points, spin-polarised): 1.7 min on 16 vCPUs (Intel Xeon)."]}}